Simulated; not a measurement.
{"material": "Fm-3m PbS(100) on Pnma GaO₂H(100)", "family": "junctions of semiconductors and insulators", "design": {"substrate": "GaO2H", "film": "PbS", "fit": 1}, "method": "One abrupt interface between two stoichiometric slabs in vacuum, at 0 K, with the film strained to the substrate. Indices are on the axes of each space group's standard setting. Each crystal was relaxed beforehand in r²SCAN+rVV10 in VASP. The learned potential PET-MAD ranked its faces and endings, and with D3 chose the arrangement, and but for magnetic metals and some other magnets set the film's thinning and inner displacements and each slab's far face, which DFT holds as they are. r²SCAN+rVV10 in our DFT code (PAW, 480 eV, dipole correction) relaxed up to 6 Å on each side of the interface, and the same atoms of each slab alone, for up to three pairs of endings. The values are those of the pair with the highest work of separation less the cost of its two cuts, which is the potential's less what the bare slabs gain in DFT. Band edges are those of the unstrained bulk crystals in HSE06, plus any spin–orbit shift, lined up by the atoms' potentials in each slab's middle, and followed to the interface along any field there. The spin–orbit shifts of PbS are HSE06's own, on that build. They're how far the whole zone's edges move, against the mean potential, when the coupling is turned on. The spin–orbit shifts of GaO₂H are from r²SCAN in VASP.", "check_against_measurements": {"summary": "The valence offsets were compared with published measurements on 103 pairs, whatever face was measured, and the conduction offsets on 40, many of them derived from measured gaps. They were 0.91 and 0.93 eV off (root mean square). Half of the valence offsets were within 0.38 eV, but 19 missed by over 1 eV, and the worst by 3.9 eV. Sorted afterwards, those with a face that is said to be made neutral by a partly filled plane, or with a warning of a field, did no better than predicting no change, and those with a gap of over 6 eV were about 1.2 eV off. The work and the dipole are unchecked. About a fifth of the library was added after this comparison: most of its magnets, ordered alloys and semimetals, every crystal of over 24 atoms, and those with Pr, Nd or a noble gas.", "properties": {"valence offset": {"bar": "missed, with a mean error in a change of 0.92 eV, against a bar of 0.35 and 1.76 for predicting no change", "least_change_taken_as_resolved": "0.95 eV"}, "conduction offset": {"bar": "missed, with a mean error in a change of 0.70 eV, against a bar of 0.35 and 1.42 for predicting no change", "least_change_taken_as_resolved": "0.95 eV"}}}, "known_limit": "Our DFT code often warns that a k-mesh, which is shifted off Γ, lacks the crystal's symmetry. For 107 bulk crystals with that warning, the HSE06 gaps were within 0.1 eV of VASP's. Its effect on the slabs is untested.", "warnings": ["Nothing tests how far the two crystals would react in time, or whether this interface could be grown. Other faces, endings or oxygen contents can give very different values."], "caution": "Some of these results are doubtful; see the notes after them.", "substrate": {"formula": "GaO2H", "space_group": "Pnma", "lattice_lengths_A": [9.763, 2.968, 4.479], "face": "(100)", "cells_in_the_ending": 1, "outer_planes_before_relaxing": "O, H at 0.3 Å, Ga at 0.8 Å, O at 1.3 Å", "on_the_relaxed_bare_face": "each element's outermost atom lies at a depth of 0.0 Å for O, 0.1 Å for H and 1.0 Å for Ga", "hse06_gap_eV": 5.52, "r2scan_rvv10_gap_without_spin_orbit_coupling_eV": 4.35, "spin_orbit_coupling_included": true, "bare_ionisation_energy_eV": 8.72, "bare_electron_affinity_eV": 3.19}, "film": {"formula": "PbS", "space_group": "Fm-3m", "lattice_lengths_A": [5.944, 5.944, 5.944], "face": "(100)", "cells_in_the_ending": 1, "outer_planes_before_relaxing": "PbS, PbS at 3.0 Å", "on_the_relaxed_bare_face": "each element's outermost atom lies at a depth of 0.0 Å for Pb and 0.0 Å for S", "note": "The lattice lengths are the unstrained crystal's, and the bare levels the strained film's.", "hse06_gap_eV": 0.3, "r2scan_rvv10_gap_without_spin_orbit_coupling_eV": 0.59, "spin_orbit_coupling_included": true, "bare_ionisation_energy_eV": 4.4, "bare_electron_affinity_eV": 4.1}, "fit": "3 cells of PbS(100) on 4 of GaO₂H(100), with [001] along [010], in 53.2 Å² and 176 atoms; the film is strained by +0.5% and −0.1% in the plane and +0.2% along its normal", "values": {"valence_offset_eV": 4.34, "conduction_offset_eV": -0.89, "work_of_separation_J_per_m2": 0.34, "shortest_distance_across_A": 3.05, "interface_dipole_eV": 0.02, "alignment": "straddling (type I), with the lower conduction edge in PbS and the higher valence edge in PbS"}, "standard_errors": {}, "definitions": {"valence_offset_eV": "The film's valence edge less the substrate's.", "conduction_offset_eV": "The film's conduction edge less the substrate's.", "work_of_separation_J_per_m2": "The energy to part the interface into two relaxed slabs, with the film still strained.", "shortest_distance_across_A": "The shortest distance between an atom of the substrate and one of the film.", "interface_dipole_eV": "How far joining raises the film's levels against the substrate's, from where a common vacuum level puts them."}, "search": ["the learned potential PET-MAD, with D3's dispersion, relaxed 32 placings, and has a work of separation of 0.40 J/m² for this one", "GaO₂H ends, before relaxing and in one cell of its face, in O, H at 0.3 Å, Ga at 0.8 Å, O at 1.3 Å", "PbS ends, before relaxing and in one cell of its face, in PbS, PbS at 3.0 Å"], "other_endings": [], "bonding": "shortest distance across 3.05 Å (Pb–O, the film's atom first); contacts within 1.17 times their covalent radii and 0.7 Å of both atoms' shortest: none", "structure": {"cell_A": [[-5.936, 0.0, 0.0], [-2.968, -8.958, 0.0], [0.0, 0.0, 56.0]], "symbols": "O H Ga O O Ga H O O H Ga O O Ga H O O H Ga O O Ga H O O H Ga O O Ga H O O H Ga O O Ga H O O H Ga O O Ga H O O H Ga O O Ga H O O H Ga O O Ga H O O H Ga O O Ga H O O H Ga O O Ga H O O H Ga O O Ga H O O H Ga O O Ga H O O H Ga O O Ga H O O H Ga O O Ga H O O H Ga O O Ga H O O H Ga O O Ga H O Pb S Pb S Pb S Pb S Pb S Pb S Pb S Pb S Pb S Pb S Pb S Pb S Pb S Pb S Pb S Pb S Pb S Pb S Pb S Pb S Pb S Pb S Pb S Pb S", "substrate_atoms": 128, "positions_from_the_learned_potential_A": [[-5.19, -3.88, 6.94], [-5.19, -2.92, 7.11], [-3.71, -0.23, 7.94], [-5.2, -1.44, 8.32], [-3.71, -3.62, 9.5], [-5.2, -2.48, 9.94], [-3.71, -0.42, 10.47], [-3.71, -1.36, 10.8], [-5.19, -3.13, 11.9], [-5.19, -4.07, 12.25], [-3.71, -2.0, 12.75], [-5.19, -0.86, 13.24], [-3.71, -3.1, 14.34], [-5.19, -4.24, 14.83], [-3.71, -1.83, 15.34], [-3.71, -0.89, 15.68], [-5.19, -3.59, 16.78], [-5.19, -2.65, 17.13], [-3.71, -0.24, 17.63], [-5.19, -1.37, 18.12], [-3.71, -3.61, 19.23], [-5.19, -2.48, 19.72], [-3.71, -0.41, 20.22], [-3.71, -1.35, 20.57], [-5.2, -3.11, 21.68], [-5.19, -4.07, 21.99], [-3.71, -1.99, 22.5], [-5.2, -0.86, 22.97], [-3.71, -3.03, 24.15], [-5.2, -4.23, 24.51], [-3.74, -1.6, 25.22], [-3.73, -0.65, 25.49], [-2.23, -3.88, 6.94], [-2.22, -2.92, 7.11], [-0.74, -0.23, 7.94], [-2.23, -1.44, 8.32], [-6.68, -3.62, 9.5], [-2.23, -2.48, 9.94], [-0.74, -0.42, 10.47], [-0.74, -1.36, 10.8], [-2.23, -3.13, 11.9], [-2.23, -4.07, 12.25], [-0.74, -2.0, 12.75], [-2.23, -0.86, 13.24], [-6.68, -3.1, 14.34], [-2.23, -4.24, 14.83], [-0.74, -1.83, 15.34], [-0.74, -0.89, 15.68], [-2.23, -3.59, 16.78], [-2.23, -2.65, 17.13], [-0.74, -0.24, 17.63], [-2.23, -1.37, 18.12], [-6.68, -3.61, 19.23], [-2.23, -2.48, 19.72], [-0.74, -0.41, 20.22], [-0.74, -1.35, 20.57], [-2.22, -3.12, 21.68], [-2.23, -4.07, 22.0], [-0.74, -2.0, 22.51], [-2.22, -0.86, 22.99], [-6.68, -3.04, 24.17], [-2.23, -4.24, 24.52], [-0.71, -1.57, 25.38], [-0.72, -0.6, 25.55], [-5.19, -8.36, 6.94], [-5.19, -7.4, 7.11], [-3.71, -4.71, 7.94], [-5.2, -5.92, 8.32], [-3.71, -8.1, 9.5], [-5.2, -6.96, 9.94], [-3.71, -4.89, 10.47], [-3.71, -5.84, 10.8], [-5.19, -7.61, 11.9], [-5.19, -8.55, 12.25], [-3.71, -6.48, 12.75], [-5.19, -5.34, 13.24], [-3.71, -7.58, 14.34], [-5.19, -8.72, 14.83], [-3.71, -6.31, 15.34], [-3.71, -5.37, 15.68], [-5.19, -8.07, 16.78], [-5.19, -7.13, 17.13], [-3.71, -4.72, 17.63], [-5.19, -5.85, 18.12], [-3.71, -8.09, 19.23], [-5.19, -6.96, 19.72], [-3.71, -4.89, 20.22], [-3.71, -5.83, 20.57], [-5.19, -7.6, 21.69], [-5.19, -8.55, 22.01], [-3.71, -6.48, 22.51], [-5.2, -5.34, 22.98], [-3.71, -7.52, 24.17], [-5.2, -8.73, 24.55], [-3.71, -6.04, 25.33], [-3.72, -5.08, 25.52], [-8.16, -8.36, 6.94], [-8.16, -7.4, 7.11], [-6.68, -4.71, 7.94], [-2.23, -5.92, 8.32], [-6.68, -8.1, 9.5], [-8.16, -6.96, 9.94], [-6.68, -4.89, 10.47], [-6.68, -5.84, 10.8], [-8.16, -7.61, 11.9], [-8.16, -8.55, 12.25], [-6.68, -6.48, 12.75], [-2.23, -5.34, 13.24], [-6.68, -7.58, 14.34], [-8.16, -8.72, 14.83], [-6.68, -6.31, 15.34], [-6.68, -5.37, 15.68], [-8.16, -8.07, 16.78], [-8.16, -7.13, 17.13], [-6.68, -4.72, 17.63], [-2.23, -5.85, 18.12], [-6.68, -8.09, 19.23], [-8.16, -6.96, 19.72], [-6.68, -4.89, 20.22], [-6.68, -5.83, 20.57], [-8.16, -7.59, 21.68], [-8.17, -8.55, 21.99], [-6.68, -6.48, 22.51], [-2.23, -5.34, 22.99], [-6.67, -7.51, 24.17], [-8.16, -8.72, 24.5], [-6.68, -6.08, 25.23], [-6.66, -5.13, 25.52], [-2.52, -5.69, 49.06], [-5.48, -5.7, 49.01], [-5.49, -5.69, 46.24], [-2.52, -5.69, 46.28], [-2.52, -5.68, 43.13], [-5.49, -5.68, 43.13], [-5.49, -5.68, 40.16], [-2.52, -5.68, 40.16], [-2.52, -5.68, 37.18], [-5.49, -5.68, 37.18], [-5.49, -5.68, 34.2], [-2.52, -5.68, 34.2], [-2.51, -5.71, 31.1], [-5.47, -5.68, 31.12], [-5.58, -5.64, 28.2], [-2.45, -5.72, 28.41], [-5.49, -8.67, 49.06], [-8.45, -8.68, 49.01], [-8.45, -8.67, 46.24], [-5.48, -8.68, 46.28], [-5.49, -8.67, 43.13], [-8.46, -8.67, 43.13], [-8.46, -8.67, 40.16], [-5.49, -8.67, 40.16], [-5.49, -8.67, 37.18], [-8.46, -8.67, 37.18], [-8.46, -8.67, 34.2], [-5.49, -8.67, 34.2], [-5.48, -8.64, 31.09], [-8.44, -8.7, 31.1], [-8.54, -8.71, 28.25], [-5.41, -8.67, 28.37], [-5.49, -2.7, 49.06], [-2.51, -2.71, 49.01], [-2.52, -2.7, 46.24], [-5.48, -2.71, 46.28], [-5.49, -2.7, 43.13], [-2.52, -2.7, 43.13], [-2.52, -2.7, 40.16], [-5.49, -2.7, 40.16], [-5.49, -2.7, 37.18], [-2.52, -2.7, 37.18], [-2.52, -2.7, 34.2], [-5.49, -2.7, 34.2], [-5.49, -2.72, 31.07], [-2.52, -2.7, 31.05], [-2.59, -2.67, 28.28], [-5.46, -2.73, 28.27]], "relaxed_positions_A": [[-5.19, -3.88, 6.94], [-5.19, -2.92, 7.11], [-3.71, -0.23, 7.94], [-5.2, -1.44, 8.32], [-3.71, -3.62, 9.5], [-5.2, -2.48, 9.94], [-3.71, -0.42, 10.47], [-3.71, -1.36, 10.8], [-5.19, -3.13, 11.9], [-5.19, -4.07, 12.25], [-3.71, -2.0, 12.75], [-5.19, -0.86, 13.24], [-3.71, -3.1, 14.34], [-5.19, -4.24, 14.83], [-3.71, -1.83, 15.34], [-3.71, -0.89, 15.68], [-5.19, -3.59, 16.78], [-5.19, -2.65, 17.13], [-3.71, -0.24, 17.63], [-5.19, -1.37, 18.12], [-3.71, -3.61, 19.23], [-5.19, -2.48, 19.72], [-3.71, -0.41, 20.22], [-3.71, -1.35, 20.57], [-5.2, -3.12, 21.66], [-5.19, -4.07, 21.97], [-3.71, -2.0, 22.52], [-5.2, -0.86, 22.96], [-3.71, -3.06, 24.12], [-5.2, -4.25, 24.53], [-3.75, -1.63, 25.25], [-3.73, -0.67, 25.47], [-2.23, -3.88, 6.94], [-2.22, -2.92, 7.11], [-0.74, -0.23, 7.94], [-2.23, -1.44, 8.32], [-6.68, -3.62, 9.5], [-2.23, -2.48, 9.94], [-0.74, -0.42, 10.47], [-0.74, -1.36, 10.8], [-2.23, -3.13, 11.9], [-2.23, -4.07, 12.25], [-0.74, -2.0, 12.75], [-2.23, -0.86, 13.24], [-6.68, -3.1, 14.34], [-2.23, -4.24, 14.83], [-0.74, -1.83, 15.34], [-0.74, -0.89, 15.68], [-2.23, -3.59, 16.78], [-2.23, -2.65, 17.13], [-0.74, -0.24, 17.63], [-2.23, -1.37, 18.12], [-6.68, -3.61, 19.23], [-2.23, -2.48, 19.72], [-0.74, -0.41, 20.22], [-0.74, -1.35, 20.57], [-2.22, -3.12, 21.66], [-2.23, -4.07, 21.98], [-0.75, -2.0, 22.53], [-2.23, -0.86, 22.98], [-6.69, -3.06, 24.14], [-2.23, -4.26, 24.53], [-0.69, -1.58, 25.47], [-0.72, -0.61, 25.53], [-5.19, -8.36, 6.94], [-5.19, -7.4, 7.11], [-3.71, -4.71, 7.94], [-5.2, -5.92, 8.32], [-3.71, -8.1, 9.5], [-5.2, -6.96, 9.94], [-3.71, -4.89, 10.47], [-3.71, -5.84, 10.8], [-5.19, -7.61, 11.9], [-5.19, -8.55, 12.25], [-3.71, -6.48, 12.75], [-5.19, -5.34, 13.24], [-3.71, -7.58, 14.34], [-5.19, -8.72, 14.83], [-3.71, -6.31, 15.34], [-3.71, -5.37, 15.68], [-5.19, -8.07, 16.78], [-5.19, -7.13, 17.13], [-3.71, -4.72, 17.63], [-5.19, -5.85, 18.12], [-3.71, -8.09, 19.23], [-5.19, -6.96, 19.72], [-3.71, -4.89, 20.22], [-3.71, -5.83, 20.57], [-5.19, -7.6, 21.67], [-5.19, -8.55, 21.99], [-3.71, -6.48, 22.54], [-5.2, -5.34, 22.97], [-3.72, -7.55, 24.14], [-5.2, -8.76, 24.56], [-3.7, -6.04, 25.44], [-3.73, -5.06, 25.51], [-8.16, -8.36, 6.94], [-8.16, -7.4, 7.11], [-6.68, -4.71, 7.94], [-2.23, -5.92, 8.32], [-6.68, -8.1, 9.5], [-8.16, -6.96, 9.94], [-6.68, -4.89, 10.47], [-6.68, -5.84, 10.8], [-8.16, -7.61, 11.9], [-8.16, -8.55, 12.25], [-6.68, -6.48, 12.75], [-2.23, -5.34, 13.24], [-6.68, -7.58, 14.34], [-8.16, -8.72, 14.83], [-6.68, -6.31, 15.34], [-6.68, -5.37, 15.68], [-8.16, -8.07, 16.78], [-8.16, -7.13, 17.13], [-6.68, -4.72, 17.63], [-2.23, -5.85, 18.12], [-6.68, -8.09, 19.23], [-8.16, -6.96, 19.72], [-6.68, -4.89, 20.22], [-6.68, -5.83, 20.57], [-8.16, -7.6, 21.67], [-8.16, -8.55, 21.97], [-6.68, -6.48, 22.52], [-2.23, -5.35, 22.98], [-6.68, -7.54, 24.15], [-8.16, -8.74, 24.5], [-6.69, -6.09, 25.27], [-6.67, -5.13, 25.5], [-2.47, -5.69, 49.01], [-5.43, -5.7, 48.97], [-5.44, -5.69, 46.2], [-2.47, -5.7, 46.24], [-2.47, -5.69, 43.09], [-5.44, -5.69, 43.09], [-5.44, -5.69, 40.11], [-2.47, -5.69, 40.11], [-2.47, -5.69, 37.13], [-5.44, -5.69, 37.13], [-5.44, -5.69, 34.16], [-2.47, -5.69, 34.16], [-2.49, -5.71, 31.11], [-5.44, -5.68, 31.1], [-5.53, -5.67, 28.27], [-2.42, -5.7, 28.37], [-5.44, -8.68, 49.01], [-8.4, -8.69, 48.97], [-8.4, -8.68, 46.2], [-5.43, -8.69, 46.24], [-5.44, -8.68, 43.09], [-8.41, -8.68, 43.09], [-8.41, -8.68, 40.11], [-5.44, -8.68, 40.11], [-5.44, -8.68, 37.13], [-8.41, -8.68, 37.13], [-8.41, -8.68, 34.16], [-5.44, -8.68, 34.16], [-5.45, -8.66, 31.09], [-8.4, -8.7, 31.08], [-8.48, -8.71, 28.27], [-5.38, -8.65, 28.31], [-5.44, -2.71, 49.01], [-2.46, -2.72, 48.97], [-2.47, -2.71, 46.2], [-5.43, -2.71, 46.24], [-5.44, -2.7, 43.09], [-2.47, -2.7, 43.09], [-2.47, -2.7, 40.11], [-5.44, -2.7, 40.11], [-5.44, -2.7, 37.13], [-2.47, -2.7, 37.13], [-2.47, -2.7, 34.16], [-5.44, -2.7, 34.16], [-5.46, -2.71, 31.07], [-2.48, -2.7, 30.99], [-2.55, -2.71, 28.23], [-5.41, -2.71, 28.2]], "largest_force_eV_per_A": 0.057}, "notes_on_the_results": {"warnings": ["Spin–orbit coupling may close or invert PbS's gap, so its edges may be out by a few tenths of an eV.", "The comparison with measurements had no search of the whole zone, and took every spin–orbit shift from r²SCAN, so it doesn't test how the edges of PbS are found here."]}, "run_times": ["structure search with the learned potential PET-MAD and D3 (176 atoms): 705 s on 16 vCPUs (AMD EPYC).", "r²SCAN+rVV10 potentials and edges of a bulk crystal in our DFT code, 2 runs (2 to 16 atoms): 5 to 7 s each on 16 vCPUs (AMD EPYC, Intel Xeon).", "HSE06 band edges of a bulk crystal in our DFT code, 2 runs (2 to 16 atoms): 7 to 8 s each on 16 vCPUs (AMD EPYC).", "r²SCAN+rVV10 relaxation of a slab in our DFT code, 3 runs (48 to 176 atoms): 82 to 1,749 s each on 16 vCPUs (Intel Xeon).", "r²SCAN+rVV10 single point of a slab in our DFT code, 3 runs (48 to 176 atoms): 56 to 344 s each on 16 vCPUs (Intel Xeon).", "HSE06 band edges of GaO₂H, at listed points and over the zone, in our DFT code (16 atoms): 12 s on 16 vCPUs (Intel Xeon).", "HSE06 band edges of PbS, at listed points and over the zone, in our DFT code (2 atoms): 9 s on 16 vCPUs (AMD EPYC).", "HSE06 band edges of PbS over the zone, without and with spin–orbit coupling, each started from r²SCAN, in our DFT code (2 atoms): 54 s on 16 vCPUs (Intel Xeon)."]}